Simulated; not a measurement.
{"material": "P-3m1 SbTe(0001) on Fm-3m CeO₂(111)", "family": "junctions of semiconductors and insulators", "design": {"substrate": "CeO2", "film": "SbTe", "fit": 1}, "method": "Our DFT code. r²SCAN+rVV10 with PAW at 480 eV and a dipole correction, on two stoichiometric slabs that meet at one interface, in vacuum. A metal's slab is about 12 Å thick, and another's about 18 to 22 Å, or less in the densest crystals. The learned potential PET-MAD, with D3, thins the strained film, relaxes each slab's far face, and searches the placings of a few stored endings. It moves a magnetic metal, and some other magnets, only as a whole, and those thin as a usual metal does. For up to three pairs of endings, DFT then relaxes up to 6 Å on each side of the interface, with the rest of the film rigid, and the same atoms of each slab alone. The values are those of the pair with the highest work of separation less the cost of its two cuts, which is the potential's less what the bare slabs gain in DFT. Band edges are the unstrained bulk crystals' in HSE06, plus spin–orbit shifts from r²SCAN in VASP where an element is as heavy as Cu (in a magnet, only with Se, Br, Te or I). They are lined up by the atoms' potentials in each slab's middle, and followed to the interface along any field there. Where a metal's carriers enter r²SCAN's own bands, they are read just behind the relaxed atoms. The crystals were relaxed once beforehand in VASP's r²SCAN+rVV10, and PET-MAD ranked their faces.", "check_against_measurements": {"summary": "The valence offsets were compared with published measurements on 103 pairs, whatever face was measured, and the conduction offsets on 40, many of them derived from measured gaps. They were 0.91 and 0.93 eV off (root mean square). Half of the valence offsets were within 0.38 eV, but 19 missed by over 1 eV, and the worst by 3.9 eV. Sorted afterwards, those with a face that is said to be made neutral by a partly filled plane, or with a warning of a field, did no better than predicting no change, and those with a gap of over 6 eV were about 1.2 eV off. The work and the dipole are unchecked. About a fifth of the library was added after this comparison: most of its magnets, ordered alloys and semimetals, every crystal of over 24 atoms, and those with Pr, Nd or a noble gas.", "properties": {"valence offset": {"bar": "missed, with a mean error in a change of 0.92 eV, against a bar of 0.35 and 1.76 for predicting no change", "least_change_taken_as_resolved": "0.95 eV"}, "conduction offset": {"bar": "missed, with a mean error in a change of 0.70 eV, against a bar of 0.35 and 1.42 for predicting no change", "least_change_taken_as_resolved": "0.95 eV"}}}, "no_result": "The band edges of bulk SbTe couldn't be calculated, so no DFT was run on the interface. The electrons did not reach self-consistency.", "run_times": ["structure search with the learned potential PET-MAD and D3 (108 atoms): 172 s on 16 vCPUs (AMD EPYC).", "r²SCAN+rVV10 potentials and edges of a bulk crystal in our DFT code (3 atoms): 14 s on 16 vCPUs (AMD EPYC).", "HSE06 band edges of a bulk crystal in our DFT code (3 atoms): 74 s on 16 vCPUs (AMD EPYC).", "r²SCAN+rVV10 potentials and edges of a bulk crystal in our DFT code (12 atoms): 6 s on 16 vCPUs (AMD EPYC).", "HSE06 band edges of a bulk crystal in our DFT code (12 atoms): 38 s on 16 vCPUs (AMD EPYC)."]}